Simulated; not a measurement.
{"formula": "LaAg3Ga2", "space_group": "Cmmm", "property": "plasma frequency and Fermi velocity", "method": {"name": "r²SCAN", "program": "The DFT code and BoltzTraP2 26.3.1", "known_error": "In our tests on 28 metals, its plasma frequencies missed the measured ones by 13% in the median and were mostly too high, most of all in the magnets Fe and FeSn, at 1.7 and 2.6 times the measured."}, "notes": ["BoltzTraP2 interpolated the bands from 744 irreducible k-points. The sums over the Fermi surface are at 300 K, without spin–orbit coupling. The plasma frequency is Drude's, unscreened. All electrons are taken to have one mean free path λ, which isn't calculated. Correlations that make electrons heavier are left out."], "values": {"plasma_frequency_eV": 5.22, "rms_fermi_velocity_1e5_m_per_s": 7.31, "resistivity_times_mean_free_path_1e-16_ohm_m2": 13.9, "lowest_plasma_frequency_eV": 4.63, "highest_plasma_frequency_eV": 5.79, "resistivity_times_mean_free_path_along_best_axis_1e-16_ohm_m2": 11.4, "resistivity_times_mean_free_path_along_worst_axis_1e-16_ohm_m2": 16.4}, "structure": {"cell": {"a": 5.481, "b": 9.727, "c": 4.521}, "sites": [["La", "2a", 0, 0, 0], ["Ag", "2c", 0.5, 0, 0.5], ["Ag", "4i", 0, 0.3256, 0], ["Ga", "4f", 0.25, 0.25, 0.5]], "relaxed_in": "r²SCAN", "starting_structure": "a guess, made by putting other elements into another crystal's structure, and relaxing or resizing it with learned potentials"}, "ground_state": {"method": "r²SCAN", "program": "dft", "energy_above_hull_meV_per_atom": 77, "magnetic_order": "none"}, "notes_on_the_results": {"notes": ["The plasma frequency is 5.79 eV along a, 5.16 along c and 4.63 along b, with a root mean square of 5.22. On their own k-mesh, these sums have 0.39 states per eV and atom at the Fermi level.", "The resistivity times λ is 11.4 × 10⁻¹⁶ Ω m² along a, 15.1 along c and 16.4 along b, with a harmonic mean of 13.9."]}, "run_times": {"this_property": ["r²SCAN single point with band energies (6 atoms, 360 k-points, bands at 115 k-points): 18 s on 4 vCPUs (AMD EPYC).", "r²SCAN single point with band energies, 4 runs (6 atoms, 360 k-points): from 7 s (bands at 295 k-points) to 13 s (bands at 320 k-points) on 16 vCPUs (AMD EPYC), summing to 44 s.", "BoltzTraP2, band interpolation and Boltzmann transport, 3 runs (6 atoms, 5 bands): from 15 s (115 irreducible k-points) to 18 s (744 irreducible k-points) on 4 vCPUs (AMD EPYC), summing to 50 s.", "Together these used 16 vCPU-minutes."]}}